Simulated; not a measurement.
{"property": "nucleation of a metal on a surface: a small cluster, flat against heaped", "metal": "Nb", "atoms": 4, "substrate": "bare θ-TaN(0001), ending in Ta", "series": ["Nb clusters on bare θ-TaN(0001), ending in Ta, by the number of atoms", "Clusters of 4 atoms on bare θ-TaN(0001), ending in Ta, by the metal", "Clusters of 4 Nb atoms, by the substrate"], "slab": "The slab was cut from the bulk crystal, with 7 atomic layers, and Ta outermost on both sides. The lowest 3 are held at the bulk's places. Its cell has 84 atoms. θ-TaN has the structure of WC, and isn't the usual hexagonal phase, ε. Barrier films are mostly cubic or amorphous.", "method": "Plane-wave PAW DFT, with a dipole correction, a 3×3 k-mesh and 0.15 eV of Gaussian smearing, from which the energies are extrapolated to none. PBEsol (cutoff 510 eV) chose the structures. r²SCAN+rVV10 (510 eV) and RPBE (510 eV) relaxed those again wherever they give a value, with no wider search. All are on r²SCAN+rVV10's lattice. In the DFT code each final energy had a search for lower electronic states with collinear spins, which doesn't try every magnetic order. There is no spin–orbit, zero-point or thermal term, and no vibrations were calculated. The free atom is in each method's lowest state, which needn't be the real atom's.", "search": "The learned potentials PET-MAD-S v1.6.0 and PET-OMat-S v1.0.0 (with D3) and a third one relaxed 450 random, grown and altered starts, and any that split or came within 4.3 Å of its periodic image was dropped. PBEsol at 450 eV on a 2×2 k-mesh shifted off Γ began to relax 16 of their low structures, and went on with 6, of which 2 had the full settings. A potential also chose some of the relaxations' steps, but every structure here ends on DFT's own forces (at most 0.06 eV/Å, or 0.08 in the other relaxed methods).", "definitions": "A cluster is heaped if an atom sits on top of others, or stands over 1.2 Å above one and clearly further from the slab, so an upright one counts. Any other is called flat, and can be tilted, puckered or even three-dimensional. Either may be a saddle. One under which a bond of the slab has parted counts apart, as reacted. Reactions, alloying and defects weren't searched for. But for their difference, the energies are of the lower of flat and heaped, and a positive binding is a gain.", "known_errors": "This method missed our own marks against measurements. In r²SCAN+rVV10, dimers' binding on metals had a median error of 47% (0.09 eV; always guessing the measured median gives 34%), too strong in 6 of 14, with the right sign in 10 of 11 changes over 0.1 eV. Lone atoms' binding, nearly all on metals, had a median error of 26% (0.53 eV; always guessing the measured median gives 15%), too strong in 21 of 26, with the right sign in 48 of 62 changes over 0.1 eV. Whether the flat cluster of six is the lower gave the observed wetting in 50 of 59 pairs, and wrongly said 'wets' in 9 and 'does not wet' in 0, while guessing that metals alone are wetted gets 50. No nitride, silica or passivated face was among these. A search of twice the effort from another seed, on 25 random pairs of this sort, ended over 0.1 eV lower for 8 of 129 structures and as much higher for 1 (by at most 1.2 eV, or 11% of that one's binding against free atoms). It found 6 forms that the first hadn't, and missed 3. With a denser mesh (and a metal one layer thicker) or a wider sheet, the binding per atom of 12 clusters of four against free atoms moved by at most 0.09 eV (2%). Heaped less flat moved by at most 0.11 eV (10% of its mean size), but for one case whose new search missed the lowest heap, by 2.0 eV.", "doubts": ["Some of these results are doubtful; see the notes after them."], "energies_eV": {"heaped less flat, for the whole cluster (positive if flat is lower)": {"PBEsol": 1.19, "r²SCAN+rVV10": 1.31, "RPBE": 1.09}, "binding per atom, against lone adatoms": {"PBEsol": 0.7, "r²SCAN+rVV10": 0.34, "RPBE": 0.51}, "binding of the last atom, against a lone adatom": {"PBEsol": 0.98, "r²SCAN+rVV10": 0.65, "RPBE": 0.73}, "energy per atom over the bulk metal": {"PBEsol": 0.4, "r²SCAN+rVV10": 0.28, "RPBE": 0.28}, "binding per atom, against free atoms": {"PBEsol": 7.3, "r²SCAN+rVV10": 6.48, "RPBE": 6.11}, "binding against two clusters, of 2 and 2 atoms": {"PBEsol": 0.49, "r²SCAN+rVV10": 0.35, "RPBE": 0.31}}, "agreement_on_the_sign": {"heaped less flat, for the whole cluster (positive if flat is lower)": "all 3 methods agree", "binding per atom, against lone adatoms": "all 3 methods agree"}, "structures_in_PBEsol": {"surface_cell_ang": [[10.15, 0.0], [-5.07, 8.79]], "flat": {"shape": "planar", "raised_atoms": 0, "distances_between_neighbours_ang": [2.38, 2.4, 2.78, 3.07, 3.11], "each_atom's_nearest_in_the_slab_ang": ["Ta 2.71, Ta 2.73", "Ta 2.68, Ta 2.78, Ta 2.86", "Ta 2.68, Ta 2.76", "Ta 2.68, Ta 2.81, Ta 2.85"], "heights_over_the_clean_slab's_highest_atom_but_H_ang": [2.27, 2.18, 2.29, 2.21], "largest_move_of_a_slab_atom_but_H_ang": 0.05, "bader_charge_e": -0.15, "atoms'_Hirshfeld_moments_muB": [0.0, 0.0, 0.0, 0.0], "moment_of_the_cell_muB": 0.0, "work_function_eV": 3.37, "binding_within_the_cluster_lifted_off_and_frozen_eV": 13.07, "binding_of_that_frozen_cluster_to_the_slab_eV": 16.13, "distance_to_its_periodic_image_ang": 5.8, "atoms_from_its_middle_ang": ["Nb 0.00 1.41 0.03", "Nb -2.28 -0.71 -0.05", "Nb 0.00 -1.37 0.05", "Nb 2.29 0.67 -0.03"], "nearest_slab_atoms_ang": ["Ta 3.82 0.70 -2.22", "Ta 1.28 -0.76 -2.22", "Ta -3.84 -0.79 -2.24", "Ta -1.25 0.65 -2.25", "Ta 1.30 2.17 -2.25", "Ta -1.27 -2.27 -2.23", "Ta -1.26 3.62 -2.20"]}, "heaped": {"shape": "three-dimensional", "raised_atoms": 1, "distances_between_neighbours_ang": [2.37, 2.37, 2.37, 3.0, 3.0, 3.0], "each_atom's_nearest_in_the_slab_ang": ["Ta 2.76, Ta 2.79, Ta 2.79", "Ta 2.76, Ta 2.79, Ta 2.79", "Ta 2.76, Ta 2.79, Ta 2.79", "Ta 4.18"], "heights_over_the_clean_slab's_highest_atom_but_H_ang": [2.18, 2.18, 2.18, 3.8], "largest_move_of_a_slab_atom_but_H_ang": 0.04, "bader_charge_e": 0.13, "atoms'_Hirshfeld_moments_muB": [0.0, 0.0, 0.0, 0.0], "moment_of_the_cell_muB": 0.0, "work_function_eV": 3.88, "binding_within_the_cluster_lifted_off_and_frozen_eV": 13.72, "binding_of_that_frozen_cluster_to_the_slab_eV": 14.29, "distance_to_its_periodic_image_ang": 7.7, "atoms_from_its_middle_ang": ["Nb 0.87 -1.50 -0.41", "Nb 0.87 1.50 -0.40", "Nb -1.73 0.00 -0.40", "Nb 0.00 0.00 1.21"], "nearest_slab_atoms_ang": ["Ta 1.70 -2.94 -2.60", "Ta 1.70 2.95 -2.60", "Ta -3.41 0.01 -2.60", "Ta 1.72 0.00 -2.59", "Ta -0.87 -1.49 -2.59", "Ta -0.87 1.50 -2.59"]}}, "lone_adatom": {"binding_against_the_free_atom_eV": {"PBEsol": 6.6, "r²SCAN+rVV10": 6.14, "RPBE": 5.6}, "in_PBEsol": {"each_atom's_nearest_in_the_slab_ang": ["Ta 2.65, Ta 2.66, Ta 2.66"], "heights_over_the_clean_slab's_highest_atom_but_H_ang": [1.99], "largest_move_of_a_slab_atom_but_H_ang": 0.05, "bader_charge_e": -0.03, "atoms'_Hirshfeld_moments_muB": [0.8], "moment_of_the_cell_muB": 0.9, "work_function_eV": 4.26}}, "free_atom's_unpaired_electrons": {"PBEsol": 5.0, "r²SCAN+rVV10": 5.0, "RPBE": 5.0}, "bulk_metal_cohesive_energy_eV": {"PBEsol": 7.7, "r²SCAN+rVV10": 6.76, "RPBE": 6.39}, "clean_slab_in_PBEsol": {"work_function_eV": 5.13}, "other_runs": "Those of the lone adatom, the clean slab and the other references are in this pair's record of two atoms, and each smaller cluster's in its own.", "notes_on_the_results": {"doubts": ["The program questioned the state or energy of the lone adatom in r²SCAN+rVV10 (unconfirmed_state), the flat cluster of 3 in r²SCAN+rVV10 (unconfirmed_state), the free atom in PBEsol (fractionally_occupied_shell) and the clean slab in r²SCAN+rVV10 (lower_energy_magnetic_state, unconfirmed_state).", "The clean slab is magnetic in r²SCAN+rVV10, which may be an artefact, and the energies there include whatever of that magnetism the metal quenches."]}, "run_times": ["relaxations with a learned potential, and not DFT, 5 runs (88 atoms): 1 to 18 s each on one shared H100.", "search for a cluster's structures on the learned potential PET-MAD-S v1.6.0 (88 atoms): 344 s on 8 vCPUs (Intel Xeon).", "search for a cluster's structures on the learned potential PET-OMat-S v1.0.0 (88 atoms): 460 s on 8 vCPUs (AMD EPYC).", "PBEsol points of a first look at a cluster, in the DFT code, 7 runs (88 atoms): 90 to 159 s each on 8 vCPUs (AMD EPYC, AMD EPYC 9755, Intel Xeon).", "PBEsol points of a first look at a cluster (first steps chosen on PET-OMat-S v1.0.0, corrected to them), in the DFT code, 5 runs (88 atoms): 100 to 317 s each on 8 vCPUs (AMD EPYC, AMD EPYC 9755, Intel Xeon).", "PBEsol points of a first look at a cluster (first steps chosen on PET-MAD-S v1.6.0, corrected to them), in the DFT code, 4 runs (88 atoms): 107 to 193 s each on 8 vCPUs (AMD EPYC, AMD EPYC 9755, Intel Xeon).", "PBEsol points that relax a cluster (first steps chosen on PET-OMat-S v1.0.0, corrected to them), in the DFT code, 2 runs (88 atoms): 156 to 185 s each on 8 vCPUs (AMD EPYC).", "PBEsol points that relax a cluster (first steps chosen on PET-MAD-S v1.6.0, corrected to them), in the DFT code, 2 runs (88 atoms): 113 to 382 s each on 8 vCPUs (Intel Xeon).", "PBEsol points that relax a cluster, with the search for lower states (first steps chosen on PET-OMat-S v1.0.0, corrected to them), in the DFT code (88 atoms): 932 s on 16 vCPUs (Intel Xeon).", "PBEsol points that relax a cluster, with the search for lower states (first steps chosen on PET-MAD-S v1.6.0, corrected to them), in the DFT code (88 atoms): 655 s on 16 vCPUs (AMD EPYC).", "r²SCAN+rVV10 points that relax a cluster, with the search for lower states (first steps chosen on PET-OMat-S v1.0.0, corrected to them), in the DFT code (88 atoms): 4,418 s on 16 vCPUs (Intel Xeon).", "RPBE points that relax a cluster, with the search for lower states (first steps chosen on PET-OMat-S v1.0.0, corrected to them), in the DFT code (88 atoms): 1,943 s on 16 vCPUs (Intel Xeon).", "PBEsol single points of a cluster lifted off its slab, with the search for lower states, in the DFT code, 2 runs (4 atoms): 85 to 190 s each on 8 vCPUs (Intel Xeon).", "r²SCAN+rVV10 points that relax a cluster, with the search for lower states (first steps chosen on PET-MAD-S v1.6.0, corrected to them), in the DFT code (88 atoms): 3,949 s on 16 vCPUs (AMD EPYC).", "RPBE points that relax a cluster, with the search for lower states (first steps chosen on PET-MAD-S v1.6.0, corrected to them), in the DFT code (88 atoms): 850 s on 16 vCPUs (AMD EPYC)."]}